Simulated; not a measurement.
{"material": "P4/nmm PrOBr(001) on Pa-3 RuSe₂(100)", "family": "junctions of semiconductors and insulators", "design": {"substrate": "RuSe2", "film": "PrOBr", "fit": 1}, "method": "One abrupt interface between two stoichiometric slabs in vacuum, at 0 K, with the film strained to the substrate. Indices are on the axes of each space group's standard setting. Each crystal was relaxed beforehand in r²SCAN+rVV10 in VASP. The learned potential PET-MAD ranked its faces and endings, and with D3 chose the arrangement, and but for magnetic metals and some other magnets set the film's thinning and inner displacements and each slab's far face, which DFT holds as they are. r²SCAN+rVV10 in our DFT code (PAW, 480 eV, dipole correction) relaxed up to 6 Å on each side of the interface, and the same atoms of each slab alone, for up to three pairs of endings. The values are those of the pair with the highest work of separation less the cost of its two cuts, which is the potential's less what the bare slabs gain in DFT. Band edges are those of the unstrained bulk crystals in HSE06, plus any spin–orbit shift from r²SCAN in VASP, lined up by the atoms' potentials in each slab's middle, and followed to the interface along any field there.", "check_against_measurements": {"summary": "The valence offsets were compared with published measurements on 103 pairs, whatever face was measured, and the conduction offsets on 40, many of them derived from measured gaps. They were 0.91 and 0.93 eV off (root mean square). Half of the valence offsets were within 0.38 eV, but 19 missed by over 1 eV, and the worst by 3.9 eV. Sorted afterwards, those with a face that is said to be made neutral by a partly filled plane, or with a warning of a field, did no better than predicting no change, and those with a gap of over 6 eV were about 1.2 eV off. The work and the dipole are unchecked. About a fifth of the library was added after this comparison: most of its magnets, ordered alloys and semimetals, every crystal of over 24 atoms, and those with Pr, Nd or a noble gas.", "properties": {"valence offset": {"bar": "missed, with a mean error in a change of 0.92 eV, against a bar of 0.35 and 1.76 for predicting no change", "least_change_taken_as_resolved": "0.95 eV"}, "conduction offset": {"bar": "missed, with a mean error in a change of 0.70 eV, against a bar of 0.35 and 1.42 for predicting no change", "least_change_taken_as_resolved": "0.95 eV"}}}, "warnings": ["The 4f electrons of Pr are held in the core, as for a trivalent atom, by pslibrary's PAW files with an added f projector that was set by agreement with VASP.", "In real PrOBr, 4f levels can lie inside this gap, which may then be narrower by over 1 eV, with a higher valence edge, and neither code has them.", "Nothing tests how far the two crystals would react in time, or whether this interface could be grown. Other faces, endings or oxygen contents can give very different values."], "substrate": {"formula": "RuSe2", "space_group": "Pa-3", "lattice_lengths_A": [5.957, 5.957, 5.957], "face": "(100)", "cells_in_the_ending": 1, "outer_planes_before_relaxing": "Se₂, Ru₂ at 0.7 Å, Se₂ at 1.4 Å, Se₂ at 3.0 Å", "on_the_relaxed_bare_face": "each element's outermost atom lies at a depth of 0.0 Å for Se and 0.8 Å for Ru", "hse06_gap_eV": 1.23, "r2scan_rvv10_gap_without_spin_orbit_coupling_eV": 0.47, "spin_orbit_coupling_included": true, "bare_ionisation_energy_eV": 5.94, "bare_electron_affinity_eV": 4.71}, "film": {"formula": "PrOBr", "space_group": "P4/nmm", "lattice_lengths_A": [4.102, 4.102, 7.367], "face": "(001)", "cells_in_the_ending": 1, "outer_planes_before_relaxing": "Br, Pr at 1.5 Å, O₂ at 2.7 Å", "on_the_relaxed_bare_face": "each element's outermost atom lies at a depth of 0.0 Å for Br, 1.6 Å for Pr and 2.7 Å for O", "note": "The lattice lengths are the unstrained crystal's, and the bare levels the strained film's.", "hse06_gap_eV": 5.38, "r2scan_rvv10_gap_without_spin_orbit_coupling_eV": 4.8, "spin_orbit_coupling_included": true, "bare_ionisation_energy_eV": 7.78, "bare_electron_affinity_eV": 2.41}, "fit": "2 cells of PrOBr(001) on 1 of RuSe₂(100), with [1-10] along [010], in 35.5 Å² and 84 atoms; the film is strained by +2.7% and +2.7% in the plane and −3.5% along its normal", "values": {"valence_offset_eV": -1.94, "conduction_offset_eV": 2.21, "work_of_separation_J_per_m2": 0.95, "shortest_distance_across_A": 2.64, "interface_dipole_eV": -0.1, "alignment": "straddling (type I), with the lower conduction edge in RuSe₂ and the higher valence edge in RuSe₂"}, "standard_errors": {}, "definitions": {"valence_offset_eV": "The film's valence edge less the substrate's.", "conduction_offset_eV": "The film's conduction edge less the substrate's.", "work_of_separation_J_per_m2": "The energy to part the interface into two relaxed slabs, with the film still strained.", "shortest_distance_across_A": "The shortest distance between an atom of the substrate and one of the film.", "interface_dipole_eV": "How far joining raises the film's levels against the substrate's, from where a common vacuum level puts them."}, "search": ["the learned potential PET-MAD, with D3's dispersion, relaxed 32 placings, and has a work of separation of 0.84 J/m² for this one", "RuSe₂ ends, before relaxing and in one cell of its face, in Se₂, Ru₂ at 0.7 Å, Se₂ at 1.4 Å, Se₂ at 3.0 Å", "PrOBr ends, before relaxing and in one cell of its face, in Br, Pr at 1.5 Å, O₂ at 2.7 Å", "the potential has no spin, and was given La in place of Pr"], "other_endings": [], "bonding": "shortest distance across 2.64 Å (Br–Ru, the film's atom first); contacts within 1.17 times their covalent radii and 0.7 Å of both atoms' shortest: Br–Ru 5.6 per nm² at 2.64 Å, Pr–Se 5.6 per nm² at 3.37 Å", "structure": {"cell_A": [[5.957, 0.0, 0.0], [0.0, 5.957, 0.0], [0.0, 0.0, 57.6]], "symbols": "Se Se Ru Ru Se Se Se Se Ru Ru Se Se Se Se Ru Ru Se Se Se Se Ru Ru Se Se Se Se Ru Ru Se Se Se Se Ru Ru Se Se Se Se Ru Ru Se Se Se Se Ru Ru Se Se Br Pr O O Pr Br Br Pr O O Pr Br Br Pr O O Pr Br Br Pr O O Pr Br Br Pr O O Pr Br Br Pr O O Pr Br", "substrate_atoms": 48, "positions_from_the_learned_potential_A": [[3.71, 3.69, 6.91], [5.23, 0.7, 6.91], [5.89, 2.89, 7.73], [3.05, 5.87, 7.73], [2.26, 2.22, 8.24], [0.72, 5.19, 8.24], [3.7, 5.23, 9.88], [5.24, 2.26, 9.88], [0.0, 0.01, 10.57], [2.98, 2.98, 10.57], [2.25, 0.73, 11.29], [0.73, 3.71, 11.29], [3.69, 3.69, 12.84], [5.24, 0.71, 12.84], [0.0, 2.98, 13.56], [2.98, 0.0, 13.56], [2.26, 2.26, 14.27], [0.71, 5.24, 14.27], [3.69, 5.24, 15.82], [5.24, 2.26, 15.82], [0.0, 0.0, 16.53], [2.98, 2.98, 16.53], [2.26, 0.71, 17.25], [0.71, 3.69, 17.25], [3.69, 3.69, 18.8], [5.24, 0.71, 18.8], [0.0, 2.98, 19.51], [2.98, 0.0, 19.51], [2.26, 2.26, 20.23], [0.71, 5.24, 20.23], [3.69, 5.24, 21.78], [5.24, 2.26, 21.78], [0.0, 0.0, 22.49], [2.98, 2.98, 22.49], [2.26, 0.71, 23.21], [0.71, 3.69, 23.21], [3.69, 3.7, 24.76], [5.24, 0.73, 24.76], [5.96, 2.99, 25.48], [2.98, 0.01, 25.48], [2.27, 2.27, 26.18], [0.71, 5.26, 26.18], [3.7, 5.22, 27.77], [5.23, 2.24, 27.77], [0.05, 5.9, 28.39], [2.93, 2.92, 28.38], [2.3, 0.69, 29.12], [0.67, 3.67, 29.12], [0.0, 3.45, 50.69], [2.98, 3.46, 49.12], [1.5, 4.95, 47.96], [1.5, 1.97, 47.96], [0.01, 3.46, 46.79], [2.98, 3.46, 45.32], [0.0, 3.46, 43.39], [2.98, 3.46, 41.93], [1.49, 4.95, 40.8], [1.49, 1.97, 40.8], [0.0, 3.46, 39.67], [2.98, 3.46, 38.21], [0.0, 3.46, 36.28], [3.0, 3.46, 34.85], [1.49, 4.95, 33.63], [1.49, 1.97, 33.63], [0.02, 3.46, 32.51], [3.27, 3.47, 30.98], [2.98, 0.48, 50.69], [0.01, 0.48, 49.12], [4.47, 1.97, 47.96], [4.47, 4.95, 47.96], [2.98, 0.48, 46.79], [0.0, 0.48, 45.32], [2.98, 0.48, 43.39], [0.0, 0.48, 41.93], [4.47, 1.97, 40.8], [4.47, 4.95, 40.8], [2.98, 0.48, 39.67], [0.0, 0.48, 38.21], [2.98, 0.48, 36.28], [5.94, 0.48, 34.84], [4.47, 1.97, 33.67], [4.47, 4.94, 33.67], [2.96, 0.49, 32.51], [5.67, 0.49, 30.98]], "relaxed_positions_A": [[3.71, 3.69, 6.91], [5.23, 0.7, 6.91], [5.89, 2.89, 7.73], [3.05, 5.87, 7.73], [2.26, 2.22, 8.24], [0.72, 5.19, 8.24], [3.7, 5.23, 9.88], [5.24, 2.26, 9.88], [0.0, 0.01, 10.57], [2.98, 2.98, 10.57], [2.25, 0.73, 11.29], [0.73, 3.71, 11.29], [3.69, 3.69, 12.84], [5.24, 0.71, 12.84], [0.0, 2.98, 13.56], [2.98, 0.0, 13.56], [2.26, 2.26, 14.27], [0.71, 5.24, 14.27], [3.69, 5.24, 15.82], [5.24, 2.26, 15.82], [0.0, 0.0, 16.53], [2.98, 2.98, 16.53], [2.26, 0.71, 17.25], [0.71, 3.69, 17.25], [3.69, 3.69, 18.8], [5.24, 0.71, 18.8], [0.0, 2.98, 19.51], [2.98, 0.0, 19.51], [2.26, 2.26, 20.23], [0.71, 5.24, 20.23], [3.69, 5.24, 21.78], [5.24, 2.26, 21.78], [0.0, 0.0, 22.49], [2.98, 2.98, 22.49], [2.26, 0.71, 23.21], [0.71, 3.69, 23.21], [3.7, 3.7, 24.75], [5.24, 0.72, 24.75], [5.95, 2.98, 25.47], [2.98, 0.0, 25.47], [2.26, 2.26, 26.18], [0.72, 5.24, 26.18], [3.71, 5.21, 27.74], [5.22, 2.23, 27.74], [0.05, 5.9, 28.37], [2.93, 2.92, 28.38], [2.3, 0.69, 29.11], [0.68, 3.67, 29.11], [0.0, 3.46, 50.55], [2.98, 3.47, 48.98], [1.49, 4.95, 47.82], [1.49, 1.97, 47.82], [0.0, 3.46, 46.65], [2.98, 3.46, 45.18], [0.0, 3.46, 43.25], [2.98, 3.46, 41.79], [1.49, 4.95, 40.66], [1.49, 1.97, 40.66], [-0.0, 3.46, 39.53], [2.98, 3.46, 38.07], [0.0, 3.46, 36.14], [2.98, 3.46, 34.69], [1.49, 4.95, 33.52], [1.49, 1.97, 33.52], [0.01, 3.46, 32.41], [3.29, 3.5, 30.93], [2.98, 0.48, 50.55], [0.0, 0.49, 48.98], [4.47, 1.97, 47.82], [4.47, 4.95, 47.82], [2.98, 0.49, 46.65], [0.0, 0.48, 45.18], [2.98, 0.48, 43.25], [0.0, 0.48, 41.79], [4.47, 1.97, 40.66], [4.47, 4.95, 40.66], [2.98, 0.48, 39.53], [0.0, 0.48, 38.07], [2.98, 0.48, 36.14], [5.95, 0.48, 34.69], [4.47, 1.97, 33.58], [4.47, 4.95, 33.58], [2.97, 0.49, 32.41], [5.65, 0.52, 30.93]], "largest_force_eV_per_A": 0.058}, "run_times": ["structure search with the learned potential PET-MAD and D3 (84 atoms): 150 s on 16 vCPUs (AMD EPYC).", "r²SCAN+rVV10 potentials and edges of a bulk crystal in our DFT code, 2 runs (6 to 12 atoms): 6 to 11 s each on 16 vCPUs (AMD EPYC).", "HSE06 band edges of a bulk crystal in our DFT code (12 atoms): 13 s on 16 vCPUs (AMD EPYC).", "HSE06 band edges of a bulk crystal in our DFT code (6 atoms): 23 s on 16 vCPUs (AMD EPYC).", "r²SCAN+rVV10 relaxation of a slab in our DFT code, 3 runs (36 to 84 atoms): 50 to 378 s each on 16 vCPUs (AMD EPYC, Intel Xeon).", "r²SCAN+rVV10 single point of a slab in our DFT code, 3 runs (36 to 84 atoms): 31 to 152 s each on 16 vCPUs (AMD EPYC, Intel Xeon)."]}